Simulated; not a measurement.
{"formula": "BaAgZrF7", "space_group": "Pnma", "property": "orbital make-up of the electronic states", "method": {"name": "r²SCAN, with Löwdin's projections of the states", "program": "our DFT code", "known_error": "In our tests on 61 crystals, our DFT code and VASP agreed within 0.05 eV on a centre and 1 point on a share nine times in ten, but another choice of orbitals often changes a share by 10 to 60% of itself, and typically moves a centre by 0.1 eV, or by 0.3 for an early metal's d and 0.7 for a metal's p."}, "notes": ["Our DFT code projects the states on free atoms' orbitals, made orthogonal by Löwdin's method, and our own script averages over energy, so counts and shares are approximate.", "A shell's centre is the mean energy of the middle 80% of its filled states, over all its element's atoms, and its marks are the means around their 10% and 90% points. Its count includes its share of the bonds, so a formally empty shell has one too.", "What a shell has below the lowest energy that is counted, as in the 2s bands of N, O and F, is left out, so its count can be short.", "Energies are from the valence-band top, and states are counted down to −12 eV, or −17 for Ba 5p. A shell may have gaps between its marks, so its centre is a mean and needn't be a level. Weight in a distant band can pull a mark far out, and the centre too.", "The shares of the highest filled and the lowest empty state are means over any states that are degenerate with them. Those within 0.3 eV can differ, since a flatter band nearby can outweigh that state.", "The empty d shell of Ba is projected on for the shares, and not for the counts.", "The d shell of Ba is wide enough to take in part of the neighbours' states, so its weight in the filled states can be too high.", "These states are calculated without spin–orbit coupling, which would split Ba 5p.", "The remaining notes are on the crystal's structure and ground state.", "r²SCAN puts Cu's and Ag's filled d levels too high, so such a compound's gap is typically 1 to 2 eV too narrow, and can close."], "caution": "Some of these results are doubtful; see the notes after them.", "values": {"filled_shells": {"Ag 4d": {"electrons_per_atom": 10.0, "centre_eV": -0.41, "lower_mark_eV": -1.9, "upper_mark_eV": -0.1}, "Ba 5p": {"electrons_per_atom": 6.0, "centre_eV": -10.89, "lower_mark_eV": -11.0, "upper_mark_eV": -9.9}, "Zr 4d": {"electrons_per_atom": 1.5, "centre_eV": -5.15, "lower_mark_eV": -5.5, "upper_mark_eV": -4.2}, "F 2p": {"electrons_per_atom": 5.6, "centre_eV": -3.96, "lower_mark_eV": -5.3, "upper_mark_eV": -2.8}}, "shares_within_0.3_eV_of_the_valence_band_top_percent": {"Ag 4d": 87, "F 2p": 12, "the rest": 1}, "shares_within_0.3_eV_of_the_conduction_band_bottom_percent": {"F 2p": 5, "Zr 4d": 3, "Ba 5d": 2, "the rest": 90}, "shares_of_the_highest_filled_state_percent": {"Ag 4d": 84, "F 2p": 15}, "shares_of_the_lowest_empty_state_percent": {"F 2p": 3, "Zr 4d": 1, "Ba 5d": 1, "the rest": 94}}, "structure": {"cell": {"a": 9.195, "b": 5.592, "c": 11.431}, "sites": [["Ag", "4c", 0.1321, 0.25, 0.0525], ["Ba", "4c", 0.0361, 0.25, 0.6731], ["Zr", "4c", 0.2406, 0.25, 0.357], ["F", "4c", 0.0146, 0.25, 0.3275], ["F", "8d", 0.086, 0.5199, 0.8809], ["F", "8d", 0.1622, 0.014, 0.4804], ["F", "8d", 0.2142, 0.5016, 0.2266]], "relaxed_in": "r²SCAN", "starting_structure": "a guess, made by putting other elements into another crystal's structure, and relaxing or resizing it with learned potentials"}, "ground_state": {"method": "r²SCAN", "program": "our DFT code", "energy_above_hull_meV_per_atom": 2, "magnetic_order": "none"}, "notes_on_the_results": {"notes": ["The highest energy at which Ba 5p holds most of the states is −10.70 eV, and the next band begins 5.00 eV above that.", "The rest of the states lies in shells that aren't named, such as most elements' outer s, or in no orbital, as between the atoms. At the conduction-band bottom it is so large that the named shells are a poor description. Most metals' empty p shells aren't projected on, so their neighbours' counts and shares take in part of that weight."]}, "run_times": {"this_property": ["Our DFT code, r²SCAN single point with density of states, 2 runs (40 atoms, 45 k-points, 300-point k-mesh for the density of states): 83 to 94 s each on 16 vCPUs (AMD EPYC).", "Of these, the runs added for the analysis of the shells (methods run: r²SCAN) used 22 vCPU-minutes.", "Of these, the runs added for the analysis of the band edges (methods run: r²SCAN) used 25 vCPU-minutes.", "A calculation may also rest on runs that weren't added for it."]}}